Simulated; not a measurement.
{"property": "nucleation of a metal on a surface: a small cluster, flat against heaped", "metal": "Zn", "atoms": 5, "substrate": "bare RuO₂(110)", "series": ["Zn clusters on bare RuO₂(110), by the number of atoms", "Clusters of 5 atoms on bare RuO₂(110), by the metal", "Clusters of 5 Zn atoms, by the substrate"], "slab": "The slab was cut from the bulk crystal, with 3 trilayers. The lowest is held at the bulk's places. Its cell has 108 atoms. This slab's lowest state is magnetic in r²SCAN+rVV10, and more weakly so in RPBE, which wasn't checked against a measurement.", "method": "Plane-wave PAW DFT, with a dipole correction, a 3×3 k-mesh and 0.15 eV of Gaussian smearing, from which the energies are extrapolated to none. PBEsol (cutoff 510 eV) chose the structures. r²SCAN+rVV10 (570 eV) and RPBE (510 eV) relaxed those again wherever they give a value, with no wider search. All are on r²SCAN+rVV10's lattice. In the DFT code each final energy had a search for lower electronic states with collinear spins, which doesn't try every magnetic order. There is no spin–orbit, zero-point or thermal term, and no vibrations were calculated. The free atom is in each method's lowest state, which needn't be the real atom's.", "search": "The learned potentials PET-MAD-S v1.6.0 and PET-OMat-S v1.0.0 (with D3) and a third one relaxed 470 random, grown and altered starts, and any that split or came within 4.3 Å of its periodic image was dropped. PBEsol at 450 eV on a 2×2 k-mesh shifted off Γ began to relax 20 of their low structures, and went on with 6, of which 2 had the full settings. A potential also chose some of the relaxations' steps, but every structure here ends on DFT's own forces (at most 0.06 eV/Å, or 0.08 in the other relaxed methods).", "definitions": "A cluster is heaped if an atom sits on top of others, or stands over 1.2 Å above one and clearly further from the slab, so an upright one counts. Any other is called flat, and can be tilted, puckered or even three-dimensional. Either may be a saddle. One under which a bond of the slab has parted counts apart, as reacted. Reactions, alloying and defects weren't searched for. But for their difference, the energies are of the lower of flat and heaped, and a positive binding is a gain.", "known_errors": "This method missed our own marks against measurements. In r²SCAN+rVV10, dimers' binding on metals had a median error of 47% (0.09 eV; always guessing the measured median gives 34%), too strong in 6 of 14, with the right sign in 10 of 11 changes over 0.1 eV. Lone atoms' binding, nearly all on metals, had a median error of 26% (0.53 eV; always guessing the measured median gives 15%), too strong in 21 of 26, with the right sign in 48 of 62 changes over 0.1 eV. Whether the flat cluster of six is the lower gave the observed wetting in 50 of 59 pairs, and wrongly said 'wets' in 9 and 'does not wet' in 0, while guessing that metals alone are wetted gets 50. No nitride, silica or passivated face was among these. A search of twice the effort from another seed, on 25 random pairs of this sort, ended over 0.1 eV lower for 8 of 129 structures and as much higher for 1 (by at most 1.2 eV, or 11% of that one's binding against free atoms). It found 6 forms that the first hadn't, and missed 3. With a denser mesh (and a metal one layer thicker) or a wider sheet, the binding per atom of 12 clusters of four against free atoms moved by at most 0.09 eV (2%). Heaped less flat moved by at most 0.11 eV (10% of its mean size), but for one case whose new search missed the lowest heap, by 2.0 eV.", "doubts": ["Some of these results are doubtful; see the notes after them."], "energies_eV": {"heaped less flat, for the whole cluster (positive if flat is lower)": {"PBEsol": 0.18, "r²SCAN+rVV10": 0.45, "RPBE": 0.15}, "binding per atom, against lone adatoms": {"PBEsol": 0.45, "r²SCAN+rVV10": 0.59, "RPBE": 0.32}, "binding of the last atom, against a lone adatom": {"PBEsol": 0.37, "r²SCAN+rVV10": 0.47, "RPBE": 0.28}, "energy per atom over the bulk metal": {"PBEsol": -0.07, "r²SCAN+rVV10": -0.18, "RPBE": -0.09}, "binding per atom, against free atoms": {"PBEsol": 1.65, "r²SCAN+rVV10": 1.86, "RPBE": 0.83}, "binding against two clusters, of 3 and 2 atoms": {"PBEsol": -0.28, "r²SCAN+rVV10": 0.14, "RPBE": -0.47}}, "agreement_on_the_sign": {"heaped less flat, for the whole cluster (positive if flat is lower)": "all 3 methods agree", "binding per atom, against lone adatoms": "all 3 methods agree"}, "structures_in_PBEsol": {"surface_cell_ang": [[11.25, 0.0], [-4.16, 10.45]], "flat": {"shape": "planar", "raised_atoms": 0, "distances_between_neighbours_ang": [2.5, 2.5, 2.72, 2.72], "each_atom's_nearest_in_the_slab_ang": ["O 1.96", "O 1.91", "O 1.89", "O 1.91", "O 1.89"], "heights_over_the_clean_slab's_highest_atom_but_H_ang": [1.01, 0.9, 0.87, 0.9, 0.87], "largest_move_of_a_slab_atom_but_H_ang": 0.31, "bader_charge_e": 2.78, "atoms'_Hirshfeld_moments_muB": [0.0, 0.0, 0.0, 0.0, 0.0], "moment_of_the_cell_muB": 3.3, "work_function_eV": 4.08, "binding_within_the_cluster_lifted_off_and_frozen_eV": 0.77, "binding_of_that_frozen_cluster_to_the_slab_eV": 7.51, "distance_to_its_periodic_image_ang": 5.3, "atoms_from_its_middle_ang": ["Zn -0.60 -0.88 0.10", "Zn -2.80 0.72 -0.01", "Zn -1.54 2.87 -0.04", "Zn 1.70 -2.34 -0.01", "Zn 3.24 -0.37 -0.04"], "nearest_slab_atoms_ang": ["O -0.69 4.44 -0.64", "O 4.38 1.00 -0.65", "O -4.07 -0.49 -0.77", "O 1.05 -3.97 -0.77", "O -1.57 -2.31 -0.82", "O 2.11 0.35 -2.07", "O -0.46 2.09 -2.07", "O 0.76 -1.66 -2.17", "O -1.82 0.09 -2.17", "Ru 2.77 -1.56 -2.19", "Ru -2.47 2.00 -2.19", "Ru 0.16 0.23 -2.19", "O 4.75 -1.39 -2.05", "O -3.05 3.89 -2.05", "O 3.38 -3.43 -2.08", "O -4.44 1.87 -2.08", "Ru -0.34 -3.26 -2.06", "Ru -2.91 -1.52 -2.06", "Ru 0.64 3.71 -2.01", "Ru 3.21 1.97 -2.01", "Ru -1.89 5.44 -2.00", "Ru 5.75 0.26 -2.00"]}, "heaped": {"shape": "three-dimensional", "raised_atoms": 1, "distances_between_neighbours_ang": [2.4, 2.4, 2.4, 2.41, 2.61, 2.62, 2.93, 2.94], "each_atom's_nearest_in_the_slab_ang": ["O 1.88", "O 3.85", "O 1.88", "O 1.89", "O 1.89"], "heights_over_the_clean_slab's_highest_atom_but_H_ang": [1.08, 2.46, 1.08, 1.07, 1.07], "largest_move_of_a_slab_atom_but_H_ang": 0.18, "bader_charge_e": 2.1, "atoms'_Hirshfeld_moments_muB": [0.0, 0.0, 0.0, 0.0, 0.0], "moment_of_the_cell_muB": 2.2, "work_function_eV": 4.39, "binding_within_the_cluster_lifted_off_and_frozen_eV": 1.06, "binding_of_that_frozen_cluster_to_the_slab_eV": 7.03, "distance_to_its_periodic_image_ang": 7.5, "atoms_from_its_middle_ang": ["Zn -1.90 -0.48 -0.27", "Zn 0.00 0.00 1.11", "Zn 0.26 -1.95 -0.27", "Zn -0.26 1.95 -0.28", "Zn 1.91 0.48 -0.28"], "nearest_slab_atoms_ang": ["O -0.42 -3.44 -1.21", "O -3.04 -1.66 -1.21", "O 3.04 1.66 -1.21", "O 0.42 3.44 -1.21", "O 0.69 1.02 -2.54", "O -0.70 -1.03 -2.53", "Ru -1.29 0.87 -2.54", "Ru 1.29 -0.88 -2.54", "O -1.92 2.75 -2.49", "O -3.27 0.76 -2.49", "O 3.26 -0.76 -2.49", "O 1.92 -2.75 -2.49", "Ru 1.77 2.62 -2.50", "Ru -1.78 -2.62 -2.49", "Ru -0.80 4.35 -2.48", "Ru 4.34 0.86 -2.48", "Ru 0.80 -4.36 -2.48", "Ru -4.34 -0.87 -2.48"]}}, "lone_adatom": {"binding_against_the_free_atom_eV": {"PBEsol": 1.2, "r²SCAN+rVV10": 1.27, "RPBE": 0.5}, "in_PBEsol": {"each_atom's_nearest_in_the_slab_ang": ["O 1.94"], "heights_over_the_clean_slab's_highest_atom_but_H_ang": [0.94], "largest_move_of_a_slab_atom_but_H_ang": 0.22, "bader_charge_e": 0.55, "atoms'_Hirshfeld_moments_muB": [0.0], "moment_of_the_cell_muB": 4.5, "work_function_eV": 5.07}}, "free_atom's_unpaired_electrons": {"PBEsol": 0.0, "r²SCAN+rVV10": 0.0, "RPBE": 0.0}, "bulk_metal_cohesive_energy_eV": {"PBEsol": 1.58, "r²SCAN+rVV10": 1.69, "RPBE": 0.74}, "clean_slab_in_PBEsol": {"work_function_eV": 5.39}, "other_runs": "Those of the lone adatom, the clean slab and the other references are in this pair's record of two atoms, and each smaller cluster's in its own.", "notes_on_the_results": {"doubts": ["The clean slab is magnetic in PBEsol, r²SCAN+rVV10 and RPBE, which may be an artefact, and the energies there include whatever of that magnetism the metal quenches."]}, "run_times": ["relaxations with a learned potential, and not DFT, 5 runs (113 atoms): 1 to 38 s each on one shared H100.", "search for a cluster's structures on the learned potential PET-MAD-S v1.6.0 (113 atoms): 1,261 s on 8 vCPUs (AMD EPYC).", "search for a cluster's structures on the learned potential PET-OMat-S v1.0.0 (113 atoms): 846 s on 8 vCPUs (AMD EPYC).", "PBEsol points of a first look at a cluster, in the DFT code, 8 runs (113 atoms): 14 to 22 s each on one H100.", "PBEsol points of a first look at a cluster (first steps chosen on PET-MAD-S v1.6.0, corrected to them), in the DFT code, 6 runs (113 atoms): 24 to 43 s each on one H100.", "PBEsol points of a first look at a cluster (first steps chosen on PET-OMat-S v1.0.0, corrected to them), in the DFT code, 6 runs (113 atoms): 21 to 34 s each on one H100.", "PBEsol points that relax a cluster (first steps chosen on PET-MAD-S v1.6.0, corrected to them), in the DFT code, 3 runs (113 atoms): 27 to 29 s each on one H100.", "PBEsol points that relax a cluster, in the DFT code (113 atoms): 27 s on one H100.", "PBEsol points that relax a cluster (first steps chosen on PET-OMat-S v1.0.0, corrected to them), in the DFT code (113 atoms): 34 s on one H100.", "PBEsol points that relax a cluster, with the search for lower states (first steps chosen on PET-MAD-S v1.6.0, corrected to them), in the DFT code (113 atoms): 69 s on one H100.", "PBEsol points that relax a cluster, with the search for lower states (first steps chosen on PET-OMat-S v1.0.0, corrected to them), in the DFT code (113 atoms): 50 s on one H100.", "r²SCAN+rVV10 points that relax a cluster, with the search for lower states (first steps chosen on PET-MAD-S v1.6.0, corrected to them), in the DFT code (113 atoms): 85 s on one H100.", "RPBE points that relax a cluster, with the search for lower states (first steps chosen on PET-MAD-S v1.6.0, corrected to them), in the DFT code (113 atoms): 80 s on one H100.", "PBEsol single points of a cluster lifted off its slab, with the search for lower states, in the DFT code, 2 runs (5 atoms): 8 s each on one H100.", "r²SCAN+rVV10 points that relax a cluster, with the search for lower states (first steps chosen on PET-OMat-S v1.0.0, corrected to them), in the DFT code (113 atoms): 65 s on one H100.", "RPBE points that relax a cluster, with the search for lower states (first steps chosen on PET-OMat-S v1.0.0, corrected to them), in the DFT code (113 atoms): 57 s on one H100."]}